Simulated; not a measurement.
{"series": "Ordered monolayers: R–PO(OH)₂ → RPO₃H* + ½ H₂; bare Ta(110); 3.26 molecules per nm²", "what_changes": "the tail", "about": "These values are gathered from the members' own records, and the series may have further members that aren't given here. A pair of members is compared in the methods that have both. The methods disagree on it if two put it in opposite orders, each by more than any stated margin, and it's otherwise too close to tell if one is within that margin. Signs are counted likewise. A percentage is null where the mean size is within the margin. Agreement between methods doesn't show that they're right.", "quantities": [{"quantity": "the energy of the equation, per molecule, in eV", "methods_and_checks": ["Plane-wave PAW DFT in VASP 6.6.1, at 0 K with no vibrations. rev-vdW-DF2 relaxed the structures, and r²SCAN+rVV10, optB88-vdW and BEEF-vdW are single points on those. These calculations missed our marks against measured monolayers, as their changes of work function are off by 69 to 87%, mostly too negative, and their energies are unchecked. A second, harder search of 55 random layers found a packing over 0.1 eV lower for 3 of them, by up to 0.3 eV (16%). It moved their changes of work function, which depend strongly on the packing, by about 0.14 eV (12%) on average, and by up to 1.6 eV."], "members": [{"member": "R = 1H,1H,2H,2H-perfluorohexyl", "rev-vdW-DF2": -3.44, "r²SCAN+rVV10": -3.89, "optB88-vdW": -3.8, "BEEF-vdW": -3.09}, {"member": "R = pentafluorophenyl", "note": "Another packing fell 1.03 eV a molecule lower in rev-vdW-DF2, as its C–F bond parted, so this layer may not last.", "rev-vdW-DF2": -3.59, "r²SCAN+rVV10": -4.04, "optB88-vdW": -3.86, "BEEF-vdW": -3.11}, {"member": "R = 1H,1H,2H,2H-perfluorodecyl", "rev-vdW-DF2": -3.52, "r²SCAN+rVV10": -4.05, "optB88-vdW": -4.11, "BEEF-vdW": -3.25}, {"member": "R = 12,12,12-trifluorododecyl", "rev-vdW-DF2": -4.31, "r²SCAN+rVV10": -4.71, "optB88-vdW": -4.81, "BEEF-vdW": -3.66}], "agreement": {"margin": 0.1, "all methods": {"on_each_member's_sign": {"agree": 4, "disagree": 0}, "on_each_pair's_order": {"agree": 3, "disagree": 0, "too_close_to_tell": 3}}, "r²SCAN+rVV10 against rev-vdW-DF2": {"on_each_member's_sign": {"agree": 4, "disagree": 0}, "on_each_pair's_order": {"agree": 4, "disagree": 0, "too_close_to_tell": 2}, "mean_difference": -0.458, "mean_absolute_difference_as_percent_of_the_mean_size": 12.3, "mean_absolute_difference_in_changes_between_members_as_percent_of_their_mean_size": 14.6}, "optB88-vdW against rev-vdW-DF2": {"on_each_member's_sign": {"agree": 4, "disagree": 0}, "on_each_pair's_order": {"agree": 3, "disagree": 0, "too_close_to_tell": 3}, "mean_difference": -0.43, "mean_absolute_difference_as_percent_of_the_mean_size": 11.6, "mean_absolute_difference_in_changes_between_members_as_percent_of_their_mean_size": 41.0}, "BEEF-vdW against rev-vdW-DF2": {"on_each_member's_sign": {"agree": 4, "disagree": 0}, "on_each_pair's_order": {"agree": 3, "disagree": 0, "too_close_to_tell": 3}, "mean_difference": 0.437, "mean_absolute_difference_as_percent_of_the_mean_size": 11.8, "mean_absolute_difference_in_changes_between_members_as_percent_of_their_mean_size": 47.4}}}, {"quantity": "the change of work function, in eV"}]}